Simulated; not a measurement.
{"property": "energy of a planar fault", "host": "AlAs", "host_structure": "zinc-blende", "fault": "antiphase boundary on (1 1 2)", "series": ["The antiphase boundary on (1 1 2) in zinc-blende crystals", "Planar faults in zinc-blende AlAs"], "definition": "The energy is the excess over the perfect crystal, for each unit of the fault's area. The two elements change places across the boundary, so that as built like atoms bond, as many of each. The cell's two boundaries aren't equivalent, and the energy is their mean. As it relaxed, its two sides moved 0.4 Å sideways from the ideal structure's.", "method": "r²SCAN, with plane waves and PAW, in a periodic cell of 104 atoms with no vacuum, and two boundaries in its 60 Å. The learned potential PET-MAD relaxed 4 shaken starts, and 4 in cells doubled in the plane. r²SCAN relaxed the ideal structure, the potential's lowest and a shake of the best, with the atoms and the cell's third vector free. No atom was added or removed. The plane waves faded out smoothly about a cutoff of 390 eV, with Gaussian smearing of 0.01 eV, and energies are taken to zero width. It was relaxed on 7×3×1 k-points, and its energy is on 12×5×1. The DFT code's search for lower electronic states ran on each final structure, and included magnetic ones. HSE06, PBEsol and LDA repeated it as single points on r²SCAN's structures, at 300, 300 and 300 eV. The structures were scaled by 0.999 for PBEsol and 0.991 for LDA, which brings the pure host to that functional's own volume. HSE06 took the coarser mesh, and its energies add r²SCAN's change from that to the finer one. There is no spin–orbit coupling, and no vibration or temperature. Neighbours are listed out to 3.00 Å, or to 1.22 times the nearest one's distance if that is more.", "known_errors": "Boundaries of this sort haven't been checked against measurements. Cells half as long again moved 14 faults' energies by 1.2 mJ/m² (0.5%) on average, and at most by 9 (2.5%). A search with about three times the starts changed none of 19 boundaries drawn at random.", "doubts": ["Some of these results are doubtful; see the notes after them."], "fault_energy_mJ_per_m2": {"r2SCAN": 1252, "HSE06": 1215, "PBEsol": 1079, "LDA": 1119}, "agreement": "The methods agree on the sign. They span 173, or 15% of their mean size.", "at_the_fault_r2SCAN": {"energy_for_each_cell_of_the_plane_meV": 3086.9, "area_of_that_cell_ang2": 39.5, "on_the_coarser_mesh_mJ_per_m2": 1242, "expansion_along_the_normal_ang": 0.111, "nearest_inequivalent_atoms": [{"element": "Al", "height_ang": -2.97, "neighbours_ang": "1 As at 2.429, 2 As at 2.468, 1 As at 2.550"}, {"element": "Al", "height_ang": -2.9, "neighbours_ang": "1 As at 2.425, 1 As at 2.457, 2 As at 2.483"}, {"element": "As", "height_ang": -1.89, "neighbours_ang": "1 Al at 2.420, 2 Al at 2.464, 1 Al at 2.481"}, {"element": "Al", "height_ang": -1.8, "neighbours_ang": "2 As at 2.475, 1 As at 2.481, 1 Al at 2.555"}, {"element": "As", "height_ang": -1.76, "neighbours_ang": "1 As at 2.454, 1 Al at 2.462, 2 Al at 2.483"}, {"element": "Al", "height_ang": -1.72, "neighbours_ang": "1 As at 2.455, 3 As at 2.461"}, {"element": "As", "height_ang": -0.64, "neighbours_ang": "2 As at 2.503, 1 Al at 2.538, 1 Al at 2.550"}, {"element": "As", "height_ang": -0.61, "neighbours_ang": "1 As at 2.454, 2 Al at 2.460, 1 Al at 2.493"}, {"element": "Al", "height_ang": -0.61, "neighbours_ang": "1 As at 2.451, 1 As at 2.493, 2 Al at 2.503"}, {"element": "Al", "height_ang": -0.59, "neighbours_ang": "2 As at 2.464, 1 As at 2.538, 1 Al at 2.555"}]}, "starts_on_the_coarser_mesh_r2SCAN": [{"start": "the ideal structure", "atoms": 104, "energy_mJ_per_m2": 1242, "sideways_move_from_the_ideal_ang": 0.36, "ended": "as the one given"}, {"start": "the potential's lowest", "atoms": 104, "energy_mJ_per_m2": 1242, "sideways_move_from_the_ideal_ang": 0.35}, {"start": "a shake of the best", "atoms": 104, "energy_mJ_per_m2": 1242, "sideways_move_from_the_ideal_ang": 0.35}], "perfect_crystal_r2SCAN": {"space_group": "F-43m (216)", "unstrained_cell_to_which_the_indices_refer": {"a_ang": 5.679, "b_ang": 5.679, "c_ang": 5.679, "alpha": 90.0, "beta": 90.0, "gamma": 90.0}, "bulk_modulus_at_fixed_shape_and_sites_GPa": 76, "unstrained_gap_eV": 1.81, "atoms": [{"element": "Al", "neighbours_ang": "4 As at 2.459", "bader_charge_e": 2.11}, {"element": "As", "neighbours_ang": "4 Al at 2.459", "bader_charge_e": -2.11}]}, "structure_r2SCAN": {"space_group": "P2_1/m (11)", "cell_ang": [[4.016, 0.0, 0.0], [0.0, 9.836, 0.0], [0.0, -3.237, 60.5]], "atoms_ang": ["Al 2.008 6.369 0.426", "As 2.008 3.911 0.424", "Al 0.000 3.091 1.599", "As 0.000 0.633 1.581", "Al 2.008 -0.189 2.747", "As 2.008 7.188 2.732", "Al 0.000 6.368 3.902", "As 0.000 3.909 3.910", "Al 2.008 3.089 5.087", "As 2.008 0.631 5.050", "Al 0.000 -0.190 6.216", "As 0.000 7.187 6.205", "Al 2.008 6.368 7.376", "As 2.008 3.908 7.403", "Al 0.000 3.080 8.579", "As 0.000 0.627 8.518", "Al 2.008 -0.188 9.686", "As 2.008 7.186 9.674", "Al 0.000 6.380 10.850", "As 0.000 3.915 10.909", "Al 2.008 3.033 12.041", "As 2.008 0.605 11.988", "Al 0.000 -0.160 13.217", "As 0.000 7.197 13.128", "Al 2.008 6.601 14.426", "As 2.008 4.063 14.374", "As 0.000 3.293 15.654", "Al 0.000 0.755 15.602", "As 2.008 0.160 16.900", "Al 2.008 7.516 16.811", "As 0.000 6.751 18.040", "Al 0.000 4.323 17.987", "As 2.008 3.441 19.119", "Al 2.008 0.976 19.178", "As 0.000 0.170 20.354", "Al 0.000 7.544 20.342", "As 2.008 6.730 21.510", "Al 2.008 4.276 21.449", "As 0.000 3.448 22.624", "Al 0.000 0.988 22.652", "As 2.008 0.170 23.823", "Al 2.008 7.546 23.812", "As 0.000 6.725 24.978", "Al 0.000 4.267 24.941", "As 2.008 3.447 26.118", "Al 2.008 0.989 26.126", "As 0.000 0.168 27.296", "Al 0.000 7.545 27.281", "As 2.008 6.724 28.447", "Al 2.008 4.265 28.429", "As 0.000 3.446 29.604", "Al 0.000 0.987 29.602", "As 2.008 0.167 30.773", "Al 2.008 7.544 30.750", "As 0.000 6.722 31.915", "Al 0.000 4.264 31.913", "As 2.008 3.444 33.089", "Al 2.008 0.985 33.081", "As 0.000 0.166 34.254", "Al 0.000 7.542 34.217", "As 2.008 6.721 35.379", "Al 2.008 4.263 35.398", "As 0.000 3.441 36.576", "Al 0.000 0.984 36.563", "As 2.008 0.165 37.740", "Al 2.008 7.540 37.679", "As 0.000 6.722 38.834", "Al 0.000 4.268 38.883", "As 2.008 3.439 40.072", "Al 2.008 0.981 40.053", "As 0.000 0.157 41.227", "Al 0.000 7.526 41.136", "As 2.008 6.750 42.286", "Al 2.008 4.326 42.363", "As 0.000 3.419 43.507", "Al 0.000 0.958 43.549", "As 2.008 0.060 44.651", "Al 2.008 7.402 44.649", "Al 0.000 6.553 45.878", "As 0.000 4.060 45.876", "Al 2.008 3.162 46.979", "As 2.008 0.700 47.020", "Al 0.000 -0.207 48.164", "As 0.000 -2.631 48.241", "Al 2.008 6.429 49.391", "As 2.008 3.962 49.300", "Al 0.000 3.138 50.474", "As 0.000 0.680 50.455", "Al 2.008 -0.149 51.645", "As 2.008 -2.603 51.694", "Al 0.000 6.415 52.848", "As 0.000 3.954 52.788", "Al 2.008 3.136 53.964", "As 2.008 0.678 53.952", "Al 0.000 -0.144 55.130", "As 0.000 -2.602 55.148", "Al 2.008 6.413 56.310", "As 2.008 3.954 56.274", "Al 0.000 3.134 57.447", "As 0.000 0.675 57.438", "Al 2.008 -0.144 58.614", "As 2.008 -2.603 58.612", "Al 0.000 6.411 59.777", "As 0.000 3.952 59.754"]}, "notes_on_the_results": {"doubts": ["In HSE06 the DFT code warned of small_band_overlap. That is a numerical caution on a cell with little or no gap, and not a finding.", "The two unlike boundaries charge each other, so that in r²SCAN an electron's potential energy changes by about 1.3 eV from one to the other. So the energy depends on their spacing, and no band edges are given, as the cell's aren't a lone boundary's."]}, "run_times": ["r²SCAN relaxation of the perfect crystal, in the DFT code (2 atoms): 7 s on 8 vCPUs (AMD EPYC).", "a search of a boundary's structures on the learned potential PET-MAD (104 atoms): 61 s on 16 vCPUs (AMD EPYC).", "r²SCAN relaxation of a fault, with single points of it and of the perfect crystal, in the DFT code (104 atoms): 6,170 s on 16 vCPUs (Intel Xeon).", "HSE06 single points on r²SCAN's structures, in the DFT code (104 atoms): 2,006 s on 32 vCPUs (AMD EPYC).", "PBEsol search for the perfect crystal's volume, in the DFT code (2 atoms): 4 s on 8 vCPUs (AMD EPYC).", "PBEsol single points on r²SCAN's structures, in the DFT code, 2 runs (104 atoms): 210 to 411 s each on 16 vCPUs (Intel Xeon 6975P-C).", "LDA search for the perfect crystal's volume, in the DFT code (2 atoms): 10 s on 8 vCPUs (Intel Xeon).", "LDA single points on r²SCAN's structures, in the DFT code, 2 runs (104 atoms): 118 to 388 s each on 16 vCPUs (AMD EPYC, AMD EPYC 9755).", "TASK single points on r²SCAN's structures, in the DFT code, 2 runs (104 atoms): 217 to 2,377 s each on 32 vCPUs (AMD EPYC, Intel Xeon)."]}